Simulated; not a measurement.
{"reaction": "MoO2Cl2 + SiHCl → MoO2(SiHCl2)Cl", "what": "Insertion in the gas: SiHCl inserts into the Mo–Cl bond.", "about": "One reaction of two uncharged molecules in the gas. The first is a precursor for atomic layer or chemical vapour deposition, a fragment of one or the product of its earlier exchanges, and the other a co-reactant, etchant, by-product or radical that it may meet. Such reactions run where doses overlap, and are only analogues of those on a surface. The reaction was listed by rule, so the same pair may react faster in another way, and its molecules may never have been made. Each is taken as a monomer, though some, such as BH3 and many of Al's, dimerise. Formulas show which atoms are joined, and no multiple bonds.", "method": {"program": "PySCF 2.15.1, in Gaussian basis sets with density fitting. Elements beyond Kr have scalar-relativistic core potentials, and lighter ones no relativity.", "search": "The learned potential OrbMol-v2 searched each molecule's shapes, conformers and spins. It sought the path from random guesses with the bonds half made, and by drawing the free molecules together, and followed each saddle down on both sides. Isomers of one complex are taken to interconvert freely.", "structures": "The lowest few forms of each molecule and the lowest path's saddles were relaxed in ωB97X-D3(BJ), in def2-TZVP with def2-SVP on C and H. So were that path's intermediates, and the reactants' complex and the deepest one where the potential binds them by over 34 kJ/mol, in one whole spin. That functional also gave the harmonic vibrations (by finite differences), the dipoles, the Mayer bond orders and the Hirshfeld charges, whose free atoms are spherical, spin-restricted Hartree–Fock ones.", "energies": "Single points on those structures in def2-TZVPD, with no counterpoise correction. ωB97M-V is the main method, and each molecule has the spin that is lowest in it. Open shells are unrestricted, and so is a singlet saddle, pair's complex or molecule with a partly filled d shell, where ωB97X-D3(BJ) finds that lower. Those states were tested for stability only in that functional, from which the others start. The d⁰ molecules of Cr, Ru and Os were tested too, unless a doubt says otherwise, but are taken as open shells only where all four functionals prefer that by 8 kJ/mol or more, since exact exchange favours it. Other singlet molecules are restricted and untested. r²SCAN has no exact exchange, and usually puts barriers too low. Spin–orbit coupling is left out, but for the levels of free O, OH and halogen atoms, which are from separate first-order PBE0 runs in our DFT code.", "CCSD(T)": "On restricted Hartree–Fock orbitals with a frozen core, in def2-TZVPP, plus MP2's change on going to def2-QZVPP. It isn't extrapolated to a complete basis. Transition metals' outer s and p shells, and the d shells of Ga to Br and In to I, are correlated in these valence bases with no counterpoise correction, which overbinds their saddles and complexes (by up to 26 kJ/mol, or 39%, in a few tests in MP2).", "thermal_terms": "Ideal gases at 1 bar, of rigid rotors with unscaled harmonic vibrations, each in one conformer. The entropy of modes under about 100 cm⁻¹ is damped by Grimme's formula. All the methods share these terms.", "rates": "Transition-state theory from the free reactants over each saddle, with Eckart's tunnelling. That is in series with their meeting, as hard spheres 5 Å across, and with the products' parting, by detailed balance with such a meeting (or for a single product, with its falling apart at kT/h). They're forward rates, in the limit of high pressure, with any complex in a steady state. An error of 10 kJ/mol changes one eightfold at 300 °C. The shared entropies' error can be tenfold too, and isn't in the spread."}, "known_errors": ["Against measurements on small molecules, ωB97M-V missed three of our five marks. Its reaction enthalpies are off by 7 kJ/mol on average (8%) in 27 cases with no transition metal, which passed, and by 20 (24%) in 14 with one, which missed. Its 16 rates of abstraction are off threefold on average, which passed. Its 12 other rates are off twentyfold, and their changes between like cases by 106%, which missed. The worst are its only two of transition metals: Ti(NMe2)4 with NH3 is ten million times too slow, for no known reason, and Fe(CO)4 with H2, which changes spin, 20,000 times too fast. Its 20 activation energies are off by 7 kJ/mol (42%), which missed. In that order CCSD(T), which lacks that Ti case, is off by 6%, 16%, elevenfold, eightfold and 21%. Four more cases have no calculated rate. Nearly all the rates are of silanes and germanes, and none is of Mo, W, Ru, Rh or Ir, nor of an exchange between centres, a silylation, an addition to an oxo or a transfer of O.", "In 47 random cases with a rate, most of them small, a separate search from other random starts gave one over ten times higher in 1 (2%), by 300,000 times, and over ten times lower in 2.", "DFT refines only the potential's lowest saddle for a stage, unless that fails. "], "molecules": {"MoO2Cl2": {"spin": "singlet", "reacting_bonds": ["Mo–Cl 2.24 Å, order 1.00"], "charges_e": ["Mo +0.89"], "dipole_D": 1.02, "symmetry_number": 2}, "SiHCl": {"spin": "singlet", "dipole_D": 1.05, "symmetry_number": 1}, "MoO2(SiHCl2)Cl": {"spin": "singlet", "reacting_bonds": ["Mo–Si 2.54 Å, order 0.89", "Si–Cl 2.04 Å, order 1.18"], "charges_e": ["Mo +0.77", "Si +0.22"], "dipole_D": 0.71, "symmetry_number": 1}}, "the_parted_bond_in_the_product": "Mo–Cl 3.66 Å, order 0.05", "reaction_enthalpy_at_298_K_kJ_mol": {"ωB97M-V": -164.3, "PW6B95-D3(BJ)": -168.2, "PBE0-D3(BJ)": -179.9, "r²SCAN-D4": -173.5, "CCSD(T)": -164.7, "range": "15.6 kJ/mol, 9% of their mean size", "signs": "agree"}, "of_which_zero_point_kJ_mol": 9.6, "reaction_entropy_at_298_K_J_mol_K": -161.2, "ωB97M-V_reaction_free_energy_at_1_bar_kJ_mol": {"100 °C": -103.2, "200 °C": -85.7, "300 °C": -68.2, "400 °C": -50.8}, "paths": [{"whole_spin": "singlet", "tries": 64, "path": "The lowest found. A lower one may exist.", "stages": [{"no_saddle_in_DFT": "On the potential the free reactants can fall together into the product with no barrier. ωB97X-D3(BJ) single points at 23 places on that approach, from +0 to -203 kJ/mol over those molecules in their lowest spins, rise by 11 kJ/mol, so there may be a barrier of up to about that, but a search from their top found no saddle of this reaction."}]}], "rates": {"no_saddle": "The methods enter only by the reaction's free energy, so their agreement says nothing of the rate's error.", "°C": [100, 200, 300, 400], "log10_rate_constant_cm3_per_molecule_and_s": {"hard spheres": [-9.5, -9.4, -9.4, -9.4]}, "ωB97M-V_log10_chance_per_collision": [0.0, 0.0, 0.0, 0.0], "ωB97M-V_limited_at_300_°C_by": "the reactants' meeting, so this is only a ceiling, and the need to line up can make the real rate far lower"}, "doubts": ["A single product has to lose its energy in collisions, so at a reactor's low pressure the rate can be far lower, or the product may fall apart in another way.", "Some of these results are doubtful; see the notes after them."], "notes_on_the_results": {"doubts": ["In ωB97X-D3(BJ) MoO2(SiHCl2)Cl has a singlet form at least 43 kJ/mol lower, in which a new Si–O bond has formed, so it may not last.", "A stage of the singlet path has no saddle in DFT, and its rate takes that stage to be no bottleneck."]}, "run_times": ["search over shapes, conformers and spins, with the learned potential OrbMol-v2, 3 runs (3 to 8 atoms): 14 to 24 s each on 4 vCPUs (AMD EPYC).", "ωB97X-D3(BJ) relaxations and vibrations, and single points in four functionals, in PySCF, 2 runs (5 to 8 atoms): 182 to 1,074 s each on 8 vCPUs (AMD EPYC, Intel Xeon).", "ωB97X-D3(BJ) relaxations and vibrations, and single points in four functionals, in PySCF (3 atoms): 33 s on 4 vCPUs (AMD EPYC).", "search for a reaction's path, with the learned potential OrbMol-v2 (8 atoms): 171 s on 16 vCPUs (AMD EPYC).", "ωB97X-D3(BJ) single points along a path, and a saddle search from its top, in PySCF (8 atoms): 2,126 s on 8 vCPUs (AMD EPYC).", "ωB97X-D3(BJ) relaxation of a complex, in PySCF (8 atoms): 259 s on 8 vCPUs (AMD EPYC).", "CCSD(T) in a triple-zeta basis, and MP2 in that and a quadruple-zeta one, in PySCF (5 atoms): 304 s on 8 vCPUs (AMD EPYC).", "CCSD(T) in a triple-zeta basis, and MP2 in that and a quadruple-zeta one, in PySCF (3 atoms): 40 s on 4 vCPUs (AMD EPYC).", "CCSD(T) in a triple-zeta basis, and MP2 in that and a quadruple-zeta one, in PySCF (8 atoms): 1,363 s on 16 vCPUs (AMD EPYC)."]}